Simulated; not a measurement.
{"reaction": "ScCp3 + Al(CH3)3 → Sc(CH3)Cp2 + Al(CH3)2Cp", "what": "Exchange of ligands in the gas: Cp on Sc changes places with CH3 on the Al of Al(CH3)3.", "abbreviations": {"Cp": "cyclopentadienyl, C5H5"}, "about": "One reaction of two uncharged molecules in the gas. The first is a precursor for atomic layer or chemical vapour deposition, a fragment of one or the product of its earlier exchanges, and the other a co-reactant, etchant, by-product or radical that it may meet. Such reactions run where doses overlap, and are only analogues of those on a surface. The reaction was listed by rule, so the same pair may react faster in another way, and its molecules may never have been made. Each is taken as a monomer, though some, such as BH3 and many of Al's, dimerise. Formulas show which atoms are joined, and no multiple bonds.", "method": {"program": "PySCF 2.15.1, in Gaussian basis sets with density fitting. Elements beyond Kr have scalar-relativistic core potentials, and lighter ones no relativity.", "search": "The learned potential OrbMol-v2 searched each molecule's shapes, conformers and spins. It sought the path from random guesses with the bonds half made, and by drawing the free molecules together, and followed each saddle down on both sides. Isomers of one complex are taken to interconvert freely.", "structures": "The lowest few forms of each molecule and the lowest path's saddles were relaxed in ωB97X-D3(BJ), in def2-TZVP with def2-SVP on C and H. So were that path's intermediates, and the reactants' complex and the deepest one where the potential binds them by over 34 kJ/mol, in one whole spin. That functional also gave the harmonic vibrations (by finite differences), the dipoles, the Mayer bond orders and the Hirshfeld charges, whose free atoms are spherical, spin-restricted Hartree–Fock ones.", "energies": "Single points on those structures in def2-TZVPD, with no counterpoise correction. ωB97M-V is the main method, and each molecule has the spin that is lowest in it. Open shells are unrestricted, and so is a singlet saddle, pair's complex or molecule with a partly filled d shell, where ωB97X-D3(BJ) finds that lower. Those states were tested for stability only in that functional, from which the others start. The d⁰ molecules of Cr, Ru and Os were tested too, unless a doubt says otherwise, but are taken as open shells only where all four functionals prefer that by 8 kJ/mol or more, since exact exchange favours it. Other singlet molecules are restricted and untested. r²SCAN has no exact exchange, and usually puts barriers too low. Spin–orbit coupling is left out, but for the levels of free O, OH and halogen atoms, which are from separate first-order PBE0 runs in our DFT code.", "thermal_terms": "Ideal gases at 1 bar, of rigid rotors with unscaled harmonic vibrations, each in one conformer. The entropy of modes under about 100 cm⁻¹ is damped by Grimme's formula. All the methods share these terms.", "rates": "Transition-state theory from the free reactants over each saddle, with Eckart's tunnelling. That is in series with their meeting, as hard spheres 5 Å across, and with the products' parting, by detailed balance with such a meeting (or for a single product, with its falling apart at kT/h). They're forward rates, in the limit of high pressure, with any complex in a steady state. An error of 10 kJ/mol changes one eightfold at 300 °C. The shared entropies' error can be tenfold too, and isn't in the spread."}, "known_errors": ["Against measurements on small molecules, ωB97M-V missed three of our five marks. Its reaction enthalpies are off by 7 kJ/mol on average (8%) in 27 cases with no transition metal, which passed, and by 20 (24%) in 14 with one, which missed. Its 16 rates of abstraction are off threefold on average, which passed. Its 12 other rates are off twentyfold, and their changes between like cases by 106%, which missed. The worst are its only two of transition metals: Ti(NMe2)4 with NH3 is ten million times too slow, for no known reason, and Fe(CO)4 with H2, which changes spin, 20,000 times too fast. Its 20 activation energies are off by 7 kJ/mol (42%), which missed. In that order CCSD(T), which lacks that Ti case, is off by 6%, 16%, elevenfold, eightfold and 21%. Four more cases have no calculated rate. Nearly all the rates are of silanes and germanes, and none is of Mo, W, Ru, Rh or Ir, nor of an exchange between centres, a silylation, an addition to an oxo or a transfer of O.", "In 47 random cases with a rate, most of them small, a separate search from other random starts gave one over ten times higher in 1 (2%), by 300,000 times, and over ten times lower in 2.", "DFT refines only the potential's lowest saddle for a stage, unless that fails. "], "molecules": {"ScCp3": {"spin": "singlet", "reacting_bonds": ["Sc–C 2.51 Å, order 0.34; summed over that group's 5 donor atoms, 1.66"], "charges_e": ["Sc +0.43"], "dipole_D": 0.01, "symmetry_number": 3}, "Al(CH3)3": {"spin": "singlet", "reacting_bonds": ["Al–C 1.96 Å, order 1.05"], "dipole_D": 0.01, "symmetry_number": 6}, "Sc(CH3)Cp2": {"spin": "singlet", "reacting_bonds": ["Sc–C 2.22 Å, order 1.03"], "charges_e": ["Sc +0.47"], "dipole_D": 1.49, "symmetry_number": 1}, "Al(CH3)2Cp": {"spin": "singlet", "reacting_bonds": ["Al–C 2.26 Å, order 0.42; summed over that group's 5 donor atoms, 1.88"], "charges_e": ["Al +0.50"], "dipole_D": 0.93, "symmetry_number": 1}}, "reaction_enthalpy_at_298_K_kJ_mol": {"ωB97M-V": 50.8, "PW6B95-D3(BJ)": 58.1, "PBE0-D3(BJ)": 48.4, "r²SCAN-D4": 52.0, "range": "9.7 kJ/mol, 19% of their mean size", "signs": "agree"}, "of_which_zero_point_kJ_mol": -3.9, "reaction_entropy_at_298_K_J_mol_K": 37.9, "ωB97M-V_reaction_free_energy_at_1_bar_kJ_mol": {"100 °C": 37.0, "200 °C": 33.8, "300 °C": 30.6, "400 °C": 27.4}, "paths": [{"whole_spin": "singlet", "tries": 116, "path": "The lowest found. A lower one may exist.", "stages": [{"saddle_between": "the reactants' complex and an intermediate with both the old and the new bonds, by descents on the potential, whose saddle is like this one", "imaginary_mode_cm-1": "88i", "enthalpy_over_the_free_reactants_at_298_K_kJ_mol": {"ωB97M-V": -7.6, "PW6B95-D3(BJ)": -15.3, "PBE0-D3(BJ)": -6.0, "r²SCAN-D4": -6.1, "range": "9.3 kJ/mol, 106% of their mean size", "signs": "agree"}, "of_which_zero_point_kJ_mol": 6.0, "entropy_at_298_K_J_mol_K": -176.1, "parting": ["Sc–C 2.56 Å, order 0.31; summed over that group's 5 donor atoms, 1.34", "Al–C 1.97 Å, order 1.00"], "forming": ["Sc–C 3.17 Å, order 0.13", "Al–C 2.66 Å, order 0.18; summed over that group's 5 donor atoms, 0.23"], "charge_on_the_first_reactants_atoms_e": 0.09, "structure_Å": "Sc 0.00 0.00 0.00; C 1.03 -2.58 -0.55; H 0.42 -3.48 -0.57; C 1.65 -2.00 0.61; H 1.82 -2.47 1.58; C 2.40 -0.87 0.18; H 3.06 -0.27 0.79; C 2.18 -0.71 -1.20; H 2.63 0.07 -1.83; C 1.37 -1.79 -1.65; H 1.02 -1.96 -2.67; C -0.01 2.26 1.07; H -0.18 3.12 0.42; C -1.01 1.51 1.74; H -2.08 1.69 1.72; C -0.35 0.50 2.49; H -0.84 -0.22 3.14; C 1.03 0.62 2.28; H 1.80 -0.01 2.72; C 1.25 1.69 1.38; H 2.21 2.04 1.01; C -1.91 1.42 -1.06; H -2.39 2.22 -0.49; C -0.77 1.55 -1.87; H -0.21 2.47 -2.07; C -0.50 0.28 -2.45; H 0.29 0.08 -3.17; C -1.44 -0.64 -1.95; H -1.50 -1.70 -2.19; C -2.31 0.07 -1.07; H -3.16 -0.35 -0.54; Al -0.25 -3.07 2.13; C 0.39 -2.60 3.92; H 1.25 -3.24 4.19; H 0.69 -1.56 4.10; H -0.41 -2.83 4.66; C 0.12 -4.93 1.61; H -0.42 -5.27 0.71; H -0.18 -5.59 2.44; H 1.19 -5.11 1.43; C -1.83 -2.24 1.30; H -2.67 -2.45 1.99; H -1.89 -1.15 1.18; H -2.08 -2.70 0.34"}, {"no_barrier": "On the potential the free products can fall together into an intermediate with both the old and the new bonds with no barrier. ωB97X-D3(BJ) single points at 20 places on that approach, from +8 to -111 kJ/mol over those molecules in their lowest spins, show none over 4 kJ/mol, though one between two of them wouldn't show, and that functional and basis tend to bind more than ωB97M-V does."}], "lowest_complexes_found": [{"what": "the products' complex", "enthalpy_over_the_free_reactants_at_298_K_kJ_mol": {"ωB97M-V": -65.5, "PW6B95-D3(BJ)": -65.7, "PBE0-D3(BJ)": -73.6, "r²SCAN-D4": -69.4, "range": "8.1 kJ/mol, 12% of their mean size", "signs": "agree"}, "entropy_at_298_K_J_mol_K": -193.9, "parting": ["Sc–C 4.40 Å, order 0.00", "Al–C 2.08 Å, order 0.67"], "forming": ["Sc–C 2.45 Å, order 0.52", "Al–C 2.04 Å, order 0.75; summed over that group's 5 donor atoms, 1.07"], "other_bonds_between_the_two": ["Sc–Al 2.84 Å, order 0.19", "Sc–C 2.45 Å, order 0.52", "Sc–H 2.23 Å, order 0.12"], "charge_on_the_first_reactants_atoms_e": 0.04}, {"what": "an intermediate with both the old and the new bonds", "enthalpy_over_the_free_reactants_at_298_K_kJ_mol": {"ωB97M-V": -42.1, "PW6B95-D3(BJ)": -41.6, "PBE0-D3(BJ)": -45.7, "r²SCAN-D4": -45.7, "range": "4.1 kJ/mol, 9% of their mean size", "signs": "agree"}, "entropy_at_298_K_J_mol_K": -197.9, "parting": ["Sc–C 2.50 Å, order 0.42; summed over that group's 5 donor atoms, 0.58", "Al–C 2.06 Å, order 0.70"], "forming": ["Sc–C 2.48 Å, order 0.48", "Al–C 2.17 Å, order 0.51; summed over that group's 5 donor atoms, 0.77"], "charge_on_the_first_reactants_atoms_e": 0.16}, {"what": "the reactants' complex", "enthalpy_over_the_free_reactants_at_298_K_kJ_mol": {"ωB97M-V": -41.6, "PW6B95-D3(BJ)": -40.3, "PBE0-D3(BJ)": -40.5, "r²SCAN-D4": -40.5, "range": "1.3 kJ/mol, 3% of their mean size", "signs": "agree"}, "entropy_at_298_K_J_mol_K": -159.8, "parting": ["Sc–C 2.54 Å, order 0.30; summed over that group's 5 donor atoms, 1.44", "Al–C 1.96 Å, order 1.06"], "forming": ["Sc–C 5.57 Å, order 0.00", "Al–C 2.50 Å, order 0.20; summed over that group's 5 donor atoms, 0.30"], "charge_on_the_first_reactants_atoms_e": 0.25}]}], "rates": {"°C": [100, 200, 300, 400], "log10_rate_constant_cm3_per_molecule_and_s": {"ωB97M-V": [-15.0, -14.6, -14.6, -14.5], "PW6B95-D3(BJ)": [-15.8, -14.2, -13.9, -13.9], "PBE0-D3(BJ)": [-14.9, -14.8, -14.7, -14.7], "r²SCAN-D4": [-15.2, -14.8, -14.7, -14.7], "range": [0.9, 0.6, 0.8, 0.8]}, "ωB97M-V_log10_chance_per_collision": [-5.5, -5.1, -5.1, -5.1], "ωB97M-V_limited_at_300_°C_by": "a saddle", "ωB97M-V_tunnelling_factor_at_the_highest_saddle": [1.0, 1.0, 1.0, 1.0]}, "doubts": ["Some of these results are doubtful; see the notes after them."], "notes_on_the_results": {"doubts": ["Its highest saddle lies below the free reactants in electronic energy, where transition-state theory overstates the rate. No barrier was sought on the way into the complex before it."]}, "run_times": ["search over shapes, conformers and spins, with the learned potential OrbMol-v2, 2 runs (25 to 31 atoms): 142 to 232 s each on 16 vCPUs (AMD EPYC).", "ωB97X-D3(BJ) relaxations and vibrations, and single points in four functionals, in PySCF (31 atoms): 3,483 s on 16 vCPUs (AMD EPYC).", "search over shapes, conformers and spins, with the learned potential OrbMol-v2, 2 runs (13 to 19 atoms): 26 to 73 s each on 4 vCPUs (AMD EPYC).", "ωB97X-D3(BJ) relaxations and vibrations, and single points in four functionals, in PySCF (13 atoms): 320 s on 4 vCPUs (AMD EPYC).", "ωB97X-D3(BJ) relaxations and vibrations, and single points in four functionals, in PySCF, 2 runs (19 to 25 atoms): 802 to 2,194 s each on 8 vCPUs (AMD EPYC).", "search for a reaction's path, with the learned potential OrbMol-v2 (44 atoms): 3,392 s on 16 vCPUs (AMD EPYC).", "ωB97X-D3(BJ) saddle search and vibrations, and single points in four functionals, in PySCF (44 atoms): 10,158 s on 32 vCPUs (AMD EPYC).", "ωB97X-D3(BJ) single points along a path, in PySCF (44 atoms): 2,123 s on 32 vCPUs (Intel Xeon).", "ωB97X-D3(BJ) relaxation of a complex, its vibrations, and single points in four functionals, in PySCF, 3 runs (44 atoms): 7,729 to 11,160 s each on 32 vCPUs (AMD EPYC)."]}